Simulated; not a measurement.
{"property": "how strain changes a point defect's energies", "host": "monoclinic HfO2", "formula": "HfO2", "defect": "an interstitial O", "symbol": "O_i", "method": "Plane-wave PAW DFT, in a supercell of 144 sites with one k-point away from Γ, Gaussian smearing of 0.01 eV and no symmetry, at 0 K and without vibrations, dispersion or spin–orbit coupling. Each charge starts from its own lowest site, structure and spin, which a search of many sites, rebonded shapes and random moves had found in r²SCAN and HSE06, without strain and with an older build. HSE06 relaxed the atoms to 0.005 eV/Å without strain, and to 0.01 at each strain of the series. DD-r²SCAN and r²SCAN each moved the atoms again, without strain. Each method has its own lattice and elastic constants, and its cutoff's middle is 510 eV in HSE06, 570 eV in DD-r²SCAN and 570 eV in r²SCAN. DD-r²SCAN is a dielectric-dependent global hybrid on r²SCAN, whose 22.0% of exact exchange is the inverse of r²SCAN's optical permittivity. Each relaxed cell was searched for lower electronic states, with an open shell's net spin held. A strained one starts from the unstrained structure and magnetic order, so another form may come lower under strain. Dipoles come from the stress less the perfect supercell's, averaged over the defect's own symmetry. Charged formation energies have Kumagai and Oba's correction, with r²SCAN's static permittivity and its slope in the strain. Their dipoles take the band edge's own slope, in place of the program's estimated offset.", "known_error": "Against measurements, and as a share of their mean size, HSE06 missed the volumes of 12 dopants in Si, Ge, GaAs and diamond by 20% on average, the pressure shifts of 16 levels in Si, Ge, GaAs and InP by 19%, and the traceless dipoles of 6 defects in Si and diamond by 26%, with every clear sign right. Most of those levels' shifts are largely the band's own. No other host was checked, and so no oxide or nitride.", "definitions": "Strain and stress are positive in tension. The conventional cell's a lies along x and its b in the plane of x and y, and tensors are listed as xx, yy, zz, yz, xz and xy. The elastic dipole is minus the formation energy's slope in the strain, with the atoms' chemical potentials fixed. The relaxation volume is that energy's slope in the pressure, where 1 Å³ is 6.24 meV/GPa. It's the crystal's change of volume at a fixed number of sites. An atom's listed neighbours are only its nearest, and may leave out bonds that are over about a tenth longer. A charged defect's values depend on where its electrons go, and have the Fermi level tied to the valence band's top unless they name the conduction band. Where a strain splits either edge, dipoles and slopes take its mean, while the series takes the highest valence state and the lowest conduction one. Under biaxial strain the crystal is a film on the named plane with a free face, and under uniaxial stress a bar along the named direction with free sides, both by linear elasticity. The values hold only for the printed form and its copies under the host's symmetry. Any form on an unlike site or along an unlike bond wasn't strained, though it can lie close in energy and have slopes of the other sign.", "notes": ["By the search it can also take the charge +2, at which it wasn't strained.", "All the methods share a supercell and k-point that needn't have the host's symmetry. Where an unpaired electron has nearly equal orbitals to choose from, that can pick one or turn the dipole."], "host_crystal": {"space_group": "P2_1/c", "a_b_c_Å": {"HSE06": [5.127, 5.174, 5.302], "DD-r²SCAN": [5.102, 5.164, 5.274], "r²SCAN": [5.113, 5.182, 5.295]}, "β_in_HSE06_degrees": 99.6, "volume_per_atom_Å3": {"HSE06": 11.56, "DD-r²SCAN": 11.42, "r²SCAN": 11.53}, "bulk_modulus_GPa": {"HSE06": 209, "DD-r²SCAN": 202, "r²SCAN": 195}, "elastic_constants_in_HSE06_GPa": {"C11": 358, "C12": 180, "C13": 107, "C15": 45, "C22": 421, "C23": 174, "C25": -9, "C33": 305, "C35": 2, "C44": 97, "C46": -11, "C55": 101, "C66": 141}, "band_gap_eV": {"HSE06": 5.72, "DD-r²SCAN": 6.59, "r²SCAN": 4.59}, "gap_under_pressure_meV_per_GPa": {"HSE06": 0.4, "DD-r²SCAN": 7.8, "r²SCAN": 5.4}, "dipole_to_add_per_unit_charge_for_the_conduction_band_in_HSE06_eV": [0.9, 1.7, -2.1, 0.0, -2.7, 0.0]}, "states": [{"charge": 1, "net_spin_μB": 1, "structure_in_HSE06": {"point_group_within_0.04_Å": "1", "in_words": "One O lies between the sites, with 1 O at 1.36 Å and 1 Hf at 2.17 Å. The largest moments, in μB, are 0.52 on O and 0.16 on O.", "nearest_atoms_Å": ["O 0.00 0.00 0.00", "O 0.27 -1.23 -0.52", "Hf 1.71 0.37 -1.29"]}, "Bader_charges_and_volumes_in_HSE06": "O -0.32 e and 9.0 Å³; the perfect host's Hf +2.77 e and 9.8 Å³; the perfect host's O -1.39 e and 12.5 Å³", "elastic_dipole_eV": {"HSE06": [6.6, 7.3, 11.6, -2.9, 1.5, 5.2], "DD-r²SCAN": [6.9, 7.5, 12.2, -3.1, 1.4, 5.4], "r²SCAN": [7.0, 7.2, 11.5, -2.8, 1.5, 5.1]}, "relaxation_volume_Å3": {"HSE06": 6.7, "DD-r²SCAN": 7.4, "r²SCAN": 7.4}, "relaxation_volume_with_the_Fermi_level_at_the_conduction_band_Å3": {"HSE06": 6.8, "DD-r²SCAN": 8.7, "r²SCAN": 8.3}, "slopes_of_the_formation_energy": {"meV_per_%_of_biaxial_strain": {"(0 0 1)": {"HSE06": -28, "DD-r²SCAN": -24, "r²SCAN": -27}}, "meV_per_%_of_strain_under_uniaxial_stress": {"[1 0 0]": {"HSE06": -16, "DD-r²SCAN": -23, "r²SCAN": -24}}}}, {"charge": 0, "net_spin_μB": 0, "structure_in_HSE06": {"point_group_within_0.1_Å": "1", "in_words": "One O has 1 O at 1.45 Å and 2 Hf at 2.18 to 2.27 Å, and lies 0.78 Å from a site of O, which in the perfect crystal has 3 neighbours at a mean 2.08 Å. One O has 1 O at 1.45 Å and 3 Hf at 2.15 to 2.29 Å, and lies 0.68 Å from a site of O, which in the perfect crystal has 3 neighbours at a mean 2.08 Å.", "nearest_atoms_Å": ["O 0.32 -0.52 -0.40", "O -0.32 0.52 0.40", "Hf 1.20 1.55 -0.73", "Hf -1.77 -1.13 -0.24", "Hf 0.73 -0.67 1.98"]}, "Bader_charges_and_volumes_in_HSE06": "O -0.73 e and 9.9 Å³; O -0.74 e and 9.8 Å³", "elastic_dipole_eV": {"HSE06": [3.0, 5.4, 4.9, -0.6, 0.2, 1.3], "DD-r²SCAN": [2.4, 5.4, 5.1, -1.1, 0.4, 1.2], "r²SCAN": [2.6, 5.5, 5.0, -1.0, 0.3, 1.0]}, "relaxation_volume_Å3": {"HSE06": 3.2, "DD-r²SCAN": 3.1, "r²SCAN": 3.2}, "slopes_of_the_formation_energy": {"meV_per_%_of_biaxial_strain": {"(0 0 1)": {"HSE06": -38, "DD-r²SCAN": -29, "r²SCAN": -31}}, "meV_per_%_of_strain_under_uniaxial_stress": {"[1 0 0]": {"HSE06": -2, "DD-r²SCAN": 3, "r²SCAN": 2}}}}, {"charge": -2, "net_spin_μB": 0, "structure_in_HSE06": {"point_group_within_0.1_Å": "1", "in_words": "One O lies between the sites, with 3 Hf at 2.07 to 2.17 Å and 2 O at 2.33 to 2.38 Å. One O has 3 Hf at 2.07 to 2.12 Å and 2 O at 2.33 to 2.39 Å, and lies 0.89 Å from a site of O, which in the perfect crystal has 3 neighbours at a mean 2.08 Å. The host's other largest moves are O by 0.52 Å, Hf by 0.38 Å and O by 0.38 Å.", "nearest_atoms_Å": ["O 0.37 0.58 -0.94", "O -0.37 -0.58 0.94", "Hf 1.00 -1.36 -0.41", "Hf -1.44 0.97 0.00", "Hf 0.68 0.61 2.35", "Hf 1.42 0.68 -2.83", "O -0.62 -0.62 3.31", "O 0.54 -1.16 -2.56"]}, "Bader_charges_and_volumes_in_HSE06": "O -1.34 e and 11.2 Å³; O -1.35 e and 11.3 Å³", "elastic_dipole_eV": {"HSE06": [4.3, 2.3, 4.5, 0.4, 5.5, 1.1], "DD-r²SCAN": [5.8, 0.6, 8.1, 0.7, 5.7, 0.9], "r²SCAN": [5.7, 1.2, 7.6, 0.6, 5.4, 0.9]}, "relaxation_volume_Å3": {"HSE06": 2.4, "DD-r²SCAN": 4.2, "r²SCAN": 4.2}, "relaxation_volume_with_the_Fermi_level_at_the_conduction_band_Å3": {"HSE06": 2.3, "DD-r²SCAN": 1.7, "r²SCAN": 2.5}, "slopes_of_the_formation_energy": {"meV_per_%_of_biaxial_strain": {"(0 0 1)": {"HSE06": -6, "DD-r²SCAN": 30, "r²SCAN": 20}}, "meV_per_%_of_strain_under_uniaxial_stress": {"[1 0 0]": {"HSE06": -3, "DD-r²SCAN": -21, "r²SCAN": -18}}}}], "levels": [{"transition": "(+1/0)", "above_the_valence_band_eV": {"HSE06": 0.94, "DD-r²SCAN": 1.29, "r²SCAN": 0.31}, "growth_of_its_distance_from_the_valence_band_meV_per_GPa": {"HSE06": -22, "DD-r²SCAN": -27, "r²SCAN": -26}, "growth_of_its_distance_from_the_conduction_band_meV_per_GPa": {"HSE06": 22, "DD-r²SCAN": 35, "r²SCAN": 31}}, {"transition": "(0/-2)", "above_the_valence_band_eV": {"HSE06": 2.51, "DD-r²SCAN": 2.89, "r²SCAN": 1.66}, "growth_of_its_distance_from_the_valence_band_meV_per_GPa": {"HSE06": -3, "DD-r²SCAN": 4, "r²SCAN": 3}, "growth_of_its_distance_from_the_conduction_band_meV_per_GPa": {"HSE06": 3, "DD-r²SCAN": 4, "r²SCAN": 2}}], "agreement_of_the_methods": "Each of the defect's volumes and slopes has 3 methods. Of the 13 that aren't close to zero, they differ on the sign of 1 (the biaxial slope for the charge -2 on (0 0 1)), and their range is a median 32% of the largest size. They differ on the order of the charges' volumes.", "series_in_HSE06": {"hydrostatic_pressure": {"volume_change_%": [-1.5, 0.0, 1.5], "pressure_GPa": [3.05, 0.0, -3.16], "band_gap_eV": [5.732, 5.718, 5.723], "charge_+1": {"change_in_formation_energy_meV": [137, 0, -129], "the_same_at_the_conduction_band_meV": [151, 0, -124], "mean_distance_from_O_to_its_1_nearest_O_Å": [1.364, 1.359, 1.355]}, "charge_0": {"change_in_formation_energy_meV": [62, 0, -62], "mean_distance_from_O_to_its_1_nearest_O_Å": [1.454, 1.452, 1.451]}, "charge_-2": {"change_in_formation_energy_meV": [71, 0, -30], "mean_distance_from_O_to_its_3_nearest_Hf_Å": [2.11, 2.107, 2.107]}, "(+1/0)_above_the_valence_band_eV": [0.867, 0.942, 1.009], "(0/-2)_above_the_valence_band_eV": [2.51, 2.506, 2.522]}, "biaxial_strain_on_(0 0 1)": {"strain_%": [-2.0, -1.0, 0.0, 1.0, 2.0], "stress_GPa": [-8.91, -4.41, 0.0, 4.24, 8.28], "volume_change_per_unit_strain": 1.08, "band_gap_eV": [5.882, 5.782, 5.718, 5.67, 5.63], "rise_of_the_valence_top_beyond_its_mean_slope_meV": [-37, -8, 0, -7, -28], "charge_+1": {"change_in_formation_energy_meV": [42, 25, 0, -31, -69], "the_same_at_the_conduction_band_meV": [206, 89, 0, -79, -157], "mean_distance_from_O_to_its_1_nearest_O_Å": [1.348, 1.354, 1.359, 1.363, 1.365]}, "charge_0": {"change_in_formation_energy_meV": [81, 38, 0, -42, -93], "mean_distance_from_O_to_its_1_nearest_O_Å": [1.455, 1.454, 1.452, 1.45, 1.449]}, "charge_-2": {"change_in_formation_energy_meV": [86, 20, 0, 6, 24], "mean_distance_from_O_to_its_3_nearest_Hf_Å": [2.113, 2.11, 2.107, 2.107, 2.106]}, "(+1/0)_above_the_valence_band_eV": [0.981, 0.955, 0.942, 0.932, 0.918], "(0/-2)_above_the_valence_band_eV": [2.508, 2.497, 2.506, 2.53, 2.564]}, "uniaxial_stress_along_[1 0 0]": {"strain_%": [-1.0, 0.0, 1.0], "stress_GPa": [-2.48, 0.0, 2.59], "volume_change_per_unit_strain": 0.49, "band_gap_eV": [5.737, 5.718, 5.7], "charge_+1": {"change_in_formation_energy_meV": [19, 0, -15], "the_same_at_the_conduction_band_meV": [38, 0, -33], "mean_distance_from_O_to_its_1_nearest_O_Å": [1.359, 1.359, 1.359]}, "charge_0": {"change_in_formation_energy_meV": [-2, 0, -3], "mean_distance_from_O_to_its_1_nearest_O_Å": [1.455, 1.452, 1.451]}, "charge_-2": {"change_in_formation_energy_meV": [9, 0, 3], "mean_distance_from_O_to_its_3_nearest_Hf_Å": [2.107, 2.107, 2.108]}, "(+1/0)_above_the_valence_band_eV": [0.921, 0.942, 0.954], "(0/-2)_above_the_valence_band_eV": [2.511, 2.506, 2.509]}}, "run_times": ["HSE06 relaxation and search for lower states of the perfect supercell, in the DFT code (144 atoms): 42 s on one H200.", "HSE06 relaxation and search for lower states, in the DFT code (145 atoms): 43 s on one H100.", "HSE06 relaxations and searches for lower states under strain of the perfect supercell, in the DFT code, 2 runs (144 atoms): 76 to 92 s each on one H200.", "HSE06 relaxations and searches for lower states under strain of the perfect supercell, in the DFT code (144 atoms): 138 s on one H100.", "HSE06 relaxations and searches for lower states under strain, in the DFT code, 2 runs (145 atoms): 258 to 288 s each on one H200.", "HSE06 relaxation and search for lower states, in the DFT code, 2 runs (145 atoms): 42 s each on one H200.", "HSE06 relaxations and searches for lower states under strain, in the DFT code (145 atoms): 283 s on one H100.", "DD-r²SCAN relaxation and search for lower states of the perfect supercell, in the DFT code (144 atoms): 56 s on one H200.", "DD-r²SCAN relaxation and search for lower states, in the DFT code, 3 runs (145 atoms): 60 to 63 s each on one H200.", "r²SCAN relaxation and search for lower states of the perfect supercell, in the DFT code (144 atoms): 178 s on 16 vCPUs (AMD EPYC).", "r²SCAN relaxation and search for lower states, in the DFT code, 3 runs (145 atoms): 124 to 167 s each on 16 vCPUs (AMD EPYC)."]}